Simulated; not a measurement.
{"material": "P6₃/mmc Ta₄AlC₃(0001) on Pbam Bi₂Al₄O₉(100)", "family": "metals on semiconductors and insulators", "design": {"substrate": "Bi2Al4O9", "film": "Ta4AlC3", "fit": 1}, "method": "One abrupt interface between two stoichiometric slabs in vacuum, at 0 K, with the film strained to the substrate. Indices are on the axes of each space group's standard setting. Each crystal was relaxed beforehand in r²SCAN+rVV10 in VASP. The learned potential PET-MAD ranked its faces and endings, and with D3 chose the arrangement, and but for magnetic metals and some other magnets set the film's thinning and inner displacements and each slab's far face, which DFT holds as they are. r²SCAN+rVV10 in our DFT code (PAW, 480 eV, dipole correction) relaxed up to 6 Å on each side of the interface, and the same atoms of each slab alone, for up to three pairs of endings. The values are those of the pair with the highest work of separation less the cost of its two cuts, which is the potential's less what the bare slabs gain in DFT. Band edges are those of the unstrained bulk crystals in HSE06, plus any spin–orbit shift from r²SCAN in VASP, lined up by the atoms' potentials in each slab's middle, and followed to the interface along any field there.", "check_against_measurements": {"summary": "The barriers were compared with published measurements on 249 pairs, whatever face was measured and with a pair's two barriers related by its measured gap, and were 0.45 eV off for electrons and 0.53 for holes (root mean square), with the largest misses on wide gaps. Their differences between two substrates under one metal beat predicting none, though for electrons only narrowly without the gaps of over 5 eV, but those between two metals on one substrate didn't: they were 0.44 eV off against 0.38, though 70% of those measured at 0.2 eV or more had the right sign. The works were compared with those of 62 pairs, mostly from liquid drops on ceramics or glass and then raised by 28% (the median by which the solid metals' calculated surface energies exceed their liquids' measured surface tensions), and were 0.76 J/m² too high on average, most of all on nitrides, SiC and diamond, and their differences were worse than predicting none (1.04 against 0.54 J/m²). The dipole is unchecked. Where two metals' barriers were calculated to differ by 0.65 eV or more, the measured difference was typically a third of that, so a ranking of metals is the calculation's, and may not hold in real contacts. The 25 electron barriers that were calculated at 0.6 eV or less, with 1.5 eV or more for holes, were 0.5 eV too low on average. About a fifth of the library was added after this comparison: most of its magnets, ordered alloys and semimetals, every crystal of over 24 atoms, and those with Pr, Nd or a noble gas. Eleven electron barriers with those metals, seven of them Cr's, were then 0.77 eV off, or 0.43 without Cr on BN, which was 2.2 eV too low. Three more were stopped unfinished.", "properties": {"electron barrier": {"bar": "missed, with an error in a change of substrate of 0.63 eV, against a bar of 0.40 and 1.31 for predicting no change", "least_change_taken_as_resolved": "0.65 eV"}, "hole barrier": {"bar": "missed, with an error in a change of substrate of 0.80 eV, against a bar of 0.40 and 1.71 for predicting no change", "least_change_taken_as_resolved": "0.8 eV"}}, "failed": {"a barrier's change between two metals on one substrate": "an error of 0.44 eV, against a bar of 0.40 and 0.38 for predicting no change", "work of separation": "an error in a change of 1.04 J/m², against a bar of 0.45 and 0.54 for predicting no change"}}, "known_limit": "Against measurements of liquid metals on crystals with a gap, this method's works of separation did worse than predicting no change. They are those of ideal, clean faces, and can be many times the measured ones, above all on diamond, SiC and nitrides.", "warnings": ["Only those faces of Bi₂Al₄O₉ that have small cells were tried, so it may have one of lower energy.", "Nothing tests how far the two crystals would react in time, or whether this interface could be grown. Other faces, endings or oxygen contents can give very different values."], "substrate": {"formula": "Bi2Al4O9", "space_group": "Pbam", "lattice_lengths_A": [7.695, 8.102, 5.677], "face": "(100)", "cells_in_the_ending": 1, "outer_planes_before_relaxing": "Bi, AlO₄ at 1.5 Å, Al₂O at 2.6 Å", "on_the_relaxed_bare_face": "each element's outermost atom lies at a depth of 0.0 Å for Bi, 1.2 Å for O and 2.1 Å for Al", "hse06_gap_eV": 3.86, "r2scan_rvv10_gap_without_spin_orbit_coupling_eV": 3.17, "spin_orbit_coupling_included": true, "bare_ionisation_energy_eV": 5.77, "bare_electron_affinity_eV": 1.91}, "film": {"formula": "Ta4AlC3", "space_group": "P6_3/mmc", "lattice_lengths_A": [3.118, 3.118, 24.13], "face": "(0001)", "cells_in_the_ending": 1, "outer_planes_before_relaxing": "Ta, C at 1.2 Å, Ta at 2.5 Å", "on_the_relaxed_bare_face": "each element's outermost atom lies at a depth of 0.0 Å for Ta, 1.2 Å for C and 9.8 Å for Al", "note": "The lattice lengths are the unstrained crystal's, and the bare levels the strained film's.", "bare_work_function_eV": 4.9}, "fit": "11 cells of Ta₄AlC₃(0001) on 2 of Bi₂Al₄O₉(100), with [5-4-10] along [010], in 92.0 Å² and 238 atoms; the film is strained by +2.6% and −3.3% in the plane and +0.5% along its normal", "values": {"electron_barrier_eV": 2.25, "hole_barrier_eV": 1.61, "work_of_separation_J_per_m2": 0.51, "shortest_distance_across_A": 2.71, "interface_dipole_eV": 0.74}, "standard_errors": {}, "definitions": {"electron_barrier_eV": "The substrate's conduction edge less the Fermi level.", "hole_barrier_eV": "The Fermi level less the substrate's valence edge.", "work_of_separation_J_per_m2": "The energy to part the interface into two relaxed slabs, with the film still strained.", "shortest_distance_across_A": "The shortest distance between an atom of the substrate and one of the film.", "interface_dipole_eV": "How far joining raises the film's levels against the substrate's, from where a common vacuum level puts them."}, "search": ["the learned potential PET-MAD, with D3's dispersion, relaxed 32 placings of 2 pairs of endings, and has a work of separation of 0.57 J/m² for this one", "Bi₂Al₄O₉ ends, before relaxing and in one cell of its face, in Bi, AlO₄ at 1.5 Å, Al₂O at 2.6 Å", "Ta₄AlC₃ ends, before relaxing and in one cell of its face, in Ta, C at 1.2 Å, Ta at 2.5 Å"], "other_endings": ["in the same DFT with Ta₄AlC₃ ending in Al, Ta at 2.2 Å, which ranks 0.23 J/m² behind: electron barrier 2.35 eV, hole barrier 1.51 eV, dipole +0.18 eV and work of separation 0.31 J/m², with a bare work function of 4.44 eV for Ta₄AlC₃ and Al–Bi nearest across (its joined cell's furthest atom, of Al, moved 0.95 Å)"], "bonding": "shortest distance across 2.71 Å (Ta–Bi, the film's atom first); contacts within 1.17 times their covalent radii and 0.7 Å of both atoms' shortest: Ta–Bi 2.2 per nm² at 2.71–2.72 Å", "structure": {"cell_A": [[0.0, 8.102, 0.0], [-11.353, 0.0, 0.0], [0.0, 0.0, 46.08]], "symbols": "Bi Al O O O O Al Al O O O O O Al Bi Bi Al O O O O Al Al O O O O O Al Bi Bi Al O O O O Al Al O O O O O Al Bi Bi Al O O O O Al Al O O O O O Al Bi Bi Al O O O O Al Al O O O O O Al Bi Bi Al O O O O Al Al O O O O O Al Bi Bi Al O O O O Al Al O O O O O Al Bi Bi Al O O O O Al Al O O O O O Al Bi Bi Al O O O O Al Al O O O O O Al Bi Bi Al O O O O Al Al O O O O O Al Bi Al Ta C Ta C Ta C Ta Al Ta C Ta C Ta C Ta Al Ta C Ta C Ta C Ta Al Ta C Ta C Ta C Ta Al Ta C Ta C Ta C Ta Al Ta C Ta C Ta C Ta Al Ta C Ta C Ta C Ta Al Ta C Ta C Ta C Ta Al Ta C Ta C Ta C Ta Al Ta C Ta C Ta C Ta Al Ta C Ta C Ta C Ta", "substrate_atoms": 150, "positions_from_the_learned_potential_A": [[-5.68, 1.06, 6.64], [-2.84, 2.26, 8.74], [-5.68, 7.5, 7.86], [-2.84, 7.45, 8.06], [-4.31, 1.79, 7.97], [-1.37, 1.78, 7.97], [-1.44, 7.83, 9.02], [-4.24, 7.83, 9.02], [-2.84, 3.84, 9.36], [-1.45, 6.4, 10.17], [-4.23, 6.4, 10.16], [-2.84, 0.95, 10.06], [-5.68, 0.48, 10.1], [-2.84, 5.3, 10.29], [-5.68, 2.69, 10.41], [-5.68, 6.75, 11.69], [-2.84, 1.32, 11.83], [-5.68, 4.59, 11.88], [-2.84, 4.76, 11.96], [-1.41, 2.36, 12.01], [-4.27, 2.36, 12.01], [-4.2, 4.05, 12.98], [-1.48, 4.05, 12.98], [-2.84, 0.0, 12.98], [-4.26, 5.72, 13.95], [-1.42, 5.72, 13.95], [-2.84, 3.34, 14.04], [-5.68, 3.5, 14.08], [-2.84, 6.79, 14.12], [-5.68, 1.34, 14.26], [-5.68, 5.39, 15.54], [-2.84, 2.74, 15.68], [-5.68, 7.55, 15.72], [-2.84, 7.4, 15.77], [-4.26, 1.67, 15.85], [-1.42, 1.67, 15.85], [-1.48, 0.0, 16.83], [-4.2, 0.0, 16.83], [-2.84, 4.05, 16.83], [-1.42, 6.43, 17.8], [-4.26, 6.43, 17.8], [-2.84, 0.71, 17.88], [-5.68, 0.55, 17.93], [-2.84, 5.36, 17.97], [-5.68, 2.71, 18.11], [-5.68, 6.76, 19.39], [-2.84, 1.31, 19.53], [-5.68, 4.61, 19.57], [-2.84, 4.76, 19.62], [-1.42, 2.38, 19.7], [-4.26, 2.38, 19.7], [-4.2, 4.05, 20.67], [-1.48, 4.05, 20.67], [-2.84, 0.0, 20.67], [-4.26, 5.77, 21.67], [-1.39, 5.73, 21.59], [-2.85, 3.34, 21.68], [-5.67, 3.52, 21.79], [-2.8, 6.78, 21.81], [-5.71, 1.34, 22.08], [-5.67, 5.42, 23.25], [-2.89, 2.81, 23.34], [-5.71, 7.67, 23.62], [-2.64, 7.13, 23.58], [-4.23, 1.66, 23.6], [-1.48, 1.75, 23.43], [-1.49, 0.33, 24.5], [-4.31, 0.22, 24.79], [-2.97, 4.27, 24.24], [-1.39, 5.94, 25.89], [-4.33, 6.42, 25.43], [-2.81, 0.54, 25.65], [-5.71, 0.5, 26.01], [-2.79, 5.83, 24.89], [-5.65, 6.72, 27.03], [-11.35, 1.06, 6.64], [-8.52, 2.26, 8.74], [-11.35, 7.5, 7.86], [-8.52, 7.45, 8.06], [-9.98, 1.79, 7.97], [-7.05, 1.78, 7.97], [-7.11, 7.83, 9.02], [-9.92, 7.83, 9.02], [-8.52, 3.84, 9.36], [-7.13, 6.4, 10.17], [-9.9, 6.4, 10.16], [-8.52, 0.95, 10.06], [-0.0, 0.48, 10.1], [-8.51, 5.3, 10.29], [-0.0, 2.69, 10.41], [-0.0, 6.75, 11.69], [-8.52, 1.32, 11.83], [-11.35, 4.59, 11.88], [-8.52, 4.76, 11.96], [-7.08, 2.36, 12.01], [-9.95, 2.36, 12.01], [-9.88, 4.05, 12.98], [-7.15, 4.05, 12.98], [-8.51, 0.0, 12.98], [-9.93, 5.72, 13.95], [-7.1, 5.72, 13.95], [-8.51, 3.34, 14.04], [0.0, 3.5, 14.08], [-8.51, 6.79, 14.12], [0.0, 1.34, 14.26], [0.0, 5.39, 15.54], [-8.51, 2.74, 15.68], [0.0, 7.55, 15.72], [-8.51, 7.4, 15.77], [-9.93, 1.67, 15.85], [-7.1, 1.67, 15.85], [-7.15, 0.0, 16.83], [-9.88, 0.0, 16.83], [-8.51, 4.05, 16.83], [-7.1, 6.43, 17.8], [-9.93, 6.43, 17.8], [-8.51, 0.71, 17.88], [0.0, 0.55, 17.93], [-8.51, 5.36, 17.97], [0.0, 2.71, 18.11], [0.0, 6.76, 19.39], [-8.51, 1.31, 19.53], [0.0, 4.61, 19.57], [-8.51, 4.76, 19.62], [-7.1, 2.38, 19.7], [-9.93, 2.38, 19.7], [-9.88, 4.05, 20.67], [-7.15, 4.05, 20.67], [-8.51, 0.0, 20.67], [-9.94, 5.74, 21.63], [-7.08, 5.76, 21.63], [-8.51, 3.34, 21.71], [-11.35, 3.51, 21.76], [-8.52, 6.79, 21.82], [-11.34, 1.35, 21.92], [-0.01, 5.41, 23.22], [-8.54, 2.79, 23.38], [-0.02, 7.63, 23.47], [-8.55, 7.17, 23.57], [-9.91, 1.67, 23.45], [-7.13, 1.73, 23.62], [-7.14, 0.25, 24.77], [-9.95, 0.22, 24.6], [-8.63, 4.25, 24.3], [-7.12, 6.39, 25.62], [-10.06, 6.45, 25.54], [-8.6, 0.7, 25.62], [-0.09, 0.62, 25.66], [-8.58, 5.85, 24.87], [-0.1, 7.1, 26.96], [-6.95, 5.71, 39.44], [-5.23, 6.18, 37.24], [-5.56, 4.44, 36.04], [-6.93, 5.66, 34.74], [-5.2, 6.12, 33.43], [-5.53, 4.37, 32.1], [-6.91, 5.59, 30.82], [-5.18, 6.07, 29.64], [-9.01, 3.5, 39.44], [-7.29, 3.97, 37.24], [-7.62, 2.23, 36.04], [-8.99, 3.45, 34.74], [-7.26, 3.9, 33.43], [-7.6, 2.15, 32.1], [-8.96, 3.35, 30.82], [-7.25, 3.85, 29.63], [-7.98, 0.56, 39.44], [-6.26, 1.02, 37.24], [-6.59, 7.39, 36.04], [-7.96, 0.5, 34.74], [-6.23, 0.96, 33.43], [-6.54, 7.32, 32.1], [-7.93, 0.43, 30.8], [-6.22, 0.94, 29.62], [-0.76, 4.24, 39.44], [-10.39, 4.71, 37.24], [-10.72, 2.97, 36.04], [-0.74, 4.18, 34.74], [-10.36, 4.64, 33.43], [-10.69, 2.89, 32.11], [-0.71, 4.11, 30.81], [-10.32, 4.55, 29.64], [-11.08, 1.29, 39.44], [-9.36, 1.76, 37.24], [-9.69, 0.02, 36.04], [-11.06, 1.24, 34.74], [-9.32, 1.69, 33.43], [-9.66, 8.05, 32.11], [-11.02, 1.18, 30.8], [-9.3, 1.64, 29.59], [-10.05, 6.45, 39.44], [-8.32, 6.91, 37.24], [-8.66, 5.18, 36.04], [-10.02, 6.39, 34.74], [-8.29, 6.85, 33.42], [-8.62, 5.1, 32.12], [-9.99, 6.3, 30.82], [-8.28, 6.79, 29.66], [-3.85, 4.98, 39.44], [-2.13, 5.44, 37.24], [-2.46, 3.7, 36.04], [-3.83, 4.92, 34.74], [-2.11, 5.38, 33.42], [-2.43, 3.62, 32.11], [-3.8, 4.84, 30.81], [-2.09, 5.3, 29.63], [-2.82, 2.03, 39.44], [-1.1, 2.5, 37.24], [-1.43, 0.76, 36.04], [-2.8, 1.97, 34.74], [-1.07, 2.43, 33.43], [-1.39, 0.68, 32.09], [-2.76, 1.9, 30.8], [-1.04, 2.39, 29.61], [-1.79, 7.19, 39.44], [-0.07, 7.65, 37.24], [-0.4, 5.91, 36.04], [-1.77, 7.13, 34.74], [-0.04, 7.59, 33.43], [-0.37, 5.84, 32.1], [-1.76, 7.05, 30.8], [-0.01, 7.52, 29.67], [-5.92, 2.77, 39.44], [-4.2, 3.23, 37.24], [-4.53, 1.49, 36.04], [-5.9, 2.71, 34.74], [-4.16, 3.17, 33.43], [-4.49, 1.42, 32.1], [-5.87, 2.64, 30.82], [-4.14, 3.11, 29.62], [-4.88, 7.92, 39.44], [-3.16, 0.29, 37.24], [-3.5, 6.65, 36.04], [-4.86, 7.86, 34.74], [-3.13, 0.22, 33.42], [-3.47, 6.58, 32.1], [-4.83, 7.81, 30.79], [-3.11, 0.18, 29.6]], "relaxed_positions_A": [[-5.68, 1.06, 6.64], [-2.84, 2.26, 8.74], [-5.68, 7.5, 7.86], [-2.84, 7.45, 8.06], [-4.31, 1.79, 7.97], [-1.37, 1.78, 7.97], [-1.44, 7.83, 9.02], [-4.24, 7.83, 9.02], [-2.84, 3.84, 9.36], [-1.45, 6.4, 10.17], [-4.23, 6.4, 10.16], [-2.84, 0.95, 10.06], [-5.68, 0.48, 10.1], [-2.84, 5.3, 10.29], [-5.68, 2.69, 10.41], [-5.68, 6.75, 11.69], [-2.84, 1.32, 11.83], [-5.68, 4.59, 11.88], [-2.84, 4.76, 11.96], [-1.41, 2.36, 12.01], [-4.27, 2.36, 12.01], [-4.2, 4.05, 12.98], [-1.48, 4.05, 12.98], [-2.84, 0.0, 12.98], [-4.26, 5.72, 13.95], [-1.42, 5.72, 13.95], [-2.84, 3.34, 14.04], [-5.68, 3.5, 14.08], [-2.84, 6.79, 14.12], [-5.68, 1.34, 14.26], [-5.68, 5.39, 15.54], [-2.84, 2.74, 15.68], [-5.68, 7.55, 15.72], [-2.84, 7.4, 15.77], [-4.26, 1.67, 15.85], [-1.42, 1.67, 15.85], [-1.48, 0.0, 16.83], [-4.2, 0.0, 16.83], [-2.84, 4.05, 16.83], [-1.42, 6.43, 17.8], [-4.26, 6.43, 17.8], [-2.84, 0.71, 17.88], [-5.68, 0.55, 17.93], [-2.84, 5.36, 17.97], [-5.68, 2.71, 18.11], [-5.68, 6.76, 19.39], [-2.84, 1.31, 19.53], [-5.68, 4.61, 19.57], [-2.84, 4.76, 19.62], [-1.42, 2.38, 19.7], [-4.26, 2.38, 19.7], [-4.2, 4.05, 20.67], [-1.48, 4.05, 20.67], [-2.84, 0.0, 20.67], [-4.26, 5.77, 21.67], [-1.39, 5.73, 21.59], [-2.85, 3.35, 21.68], [-5.67, 3.52, 21.81], [-2.8, 6.78, 21.81], [-5.71, 1.35, 22.07], [-5.67, 5.42, 23.25], [-2.89, 2.81, 23.34], [-5.72, 7.67, 23.62], [-2.63, 7.1, 23.59], [-4.23, 1.66, 23.58], [-1.47, 1.75, 23.41], [-1.48, 0.34, 24.49], [-4.31, 0.23, 24.77], [-2.95, 4.26, 24.27], [-1.44, 5.94, 26.01], [-4.33, 6.42, 25.42], [-2.81, 0.55, 25.62], [-5.71, 0.5, 26.0], [-2.78, 5.81, 24.92], [-5.63, 6.74, 27.0], [-11.35, 1.06, 6.64], [-8.52, 2.26, 8.74], [-11.35, 7.5, 7.86], [-8.52, 7.45, 8.06], [-9.98, 1.79, 7.97], [-7.05, 1.78, 7.97], [-7.11, 7.83, 9.02], [-9.92, 7.83, 9.02], [-8.52, 3.84, 9.36], [-7.13, 6.4, 10.17], [-9.9, 6.4, 10.16], [-8.52, 0.95, 10.06], [-0.0, 0.48, 10.1], [-8.51, 5.3, 10.29], [-0.0, 2.69, 10.41], [-0.0, 6.75, 11.69], [-8.52, 1.32, 11.83], [-11.35, 4.59, 11.88], [-8.52, 4.76, 11.96], [-7.08, 2.36, 12.01], [-9.95, 2.36, 12.01], [-9.88, 4.05, 12.98], [-7.15, 4.05, 12.98], [-8.51, 0.0, 12.98], [-9.93, 5.72, 13.95], [-7.1, 5.72, 13.95], [-8.51, 3.34, 14.04], [0.0, 3.5, 14.08], [-8.51, 6.79, 14.12], [0.0, 1.34, 14.26], [0.0, 5.39, 15.54], [-8.51, 2.74, 15.68], [0.0, 7.55, 15.72], [-8.51, 7.4, 15.77], [-9.93, 1.67, 15.85], [-7.1, 1.67, 15.85], [-7.15, 0.0, 16.83], [-9.88, 0.0, 16.83], [-8.51, 4.05, 16.83], [-7.1, 6.43, 17.8], [-9.93, 6.43, 17.8], [-8.51, 0.71, 17.88], [0.0, 0.55, 17.93], [-8.51, 5.36, 17.97], [0.0, 2.71, 18.11], [0.0, 6.76, 19.39], [-8.51, 1.31, 19.53], [0.0, 4.61, 19.57], [-8.51, 4.76, 19.62], [-7.1, 2.38, 19.7], [-9.93, 2.38, 19.7], [-9.88, 4.05, 20.67], [-7.15, 4.05, 20.67], [-8.51, 0.0, 20.67], [-9.94, 5.74, 21.64], [-7.08, 5.76, 21.64], [-8.51, 3.34, 21.71], [-11.35, 3.51, 21.78], [-8.52, 6.78, 21.82], [-11.33, 1.36, 21.91], [-0.01, 5.42, 23.21], [-8.54, 2.8, 23.39], [-0.02, 7.62, 23.47], [-8.56, 7.16, 23.59], [-9.91, 1.67, 23.45], [-7.13, 1.73, 23.62], [-7.15, 0.25, 24.77], [-9.95, 0.23, 24.6], [-8.63, 4.26, 24.31], [-7.13, 6.4, 25.64], [-10.08, 6.44, 25.58], [-8.6, 0.69, 25.63], [-0.1, 0.62, 25.66], [-8.6, 5.84, 24.9], [-0.1, 7.13, 26.96], [-6.95, 5.7, 39.42], [-5.23, 6.17, 37.22], [-5.56, 4.43, 36.02], [-6.93, 5.65, 34.73], [-5.21, 6.12, 33.41], [-5.54, 4.38, 32.05], [-6.93, 5.59, 30.77], [-5.2, 6.08, 29.6], [-9.02, 3.49, 39.42], [-7.3, 3.96, 37.22], [-7.63, 2.22, 36.02], [-9.0, 3.44, 34.73], [-7.27, 3.91, 33.4], [-7.61, 2.17, 32.05], [-8.98, 3.37, 30.76], [-7.25, 3.86, 29.6], [-7.98, 0.55, 39.42], [-6.26, 1.01, 37.22], [-6.6, 7.38, 36.02], [-7.96, 0.49, 34.73], [-6.24, 0.96, 33.4], [-6.58, 7.33, 32.05], [-7.95, 0.44, 30.75], [-6.22, 0.92, 29.59], [-0.76, 4.23, 39.42], [-10.39, 4.7, 37.22], [-10.72, 2.96, 36.02], [-0.74, 4.17, 34.73], [-10.37, 4.64, 33.41], [-10.7, 2.9, 32.06], [-0.73, 4.12, 30.75], [-10.34, 4.59, 29.61], [-11.08, 1.28, 39.42], [-9.36, 1.75, 37.22], [-9.69, 0.01, 36.02], [-11.06, 1.23, 34.73], [-9.33, 1.7, 33.4], [-9.67, 8.06, 32.06], [-11.04, 1.19, 30.76], [-9.31, 1.64, 29.59], [-10.05, 6.44, 39.42], [-8.33, 6.9, 37.22], [-8.66, 5.17, 36.02], [-10.03, 6.38, 34.73], [-8.3, 6.85, 33.4], [-8.64, 5.11, 32.07], [-10.0, 6.31, 30.79], [-8.29, 6.79, 29.6], [-3.86, 4.97, 39.42], [-2.14, 5.43, 37.22], [-2.47, 3.69, 36.02], [-3.84, 4.91, 34.73], [-2.11, 5.38, 33.4], [-2.44, 3.64, 32.05], [-3.81, 4.85, 30.76], [-2.1, 5.33, 29.58], [-2.82, 2.02, 39.42], [-1.1, 2.49, 37.22], [-1.43, 0.75, 36.02], [-2.8, 1.96, 34.73], [-1.08, 2.44, 33.4], [-1.42, 0.7, 32.05], [-2.78, 1.91, 30.75], [-1.05, 2.39, 29.6], [-1.79, 7.18, 39.42], [-0.07, 7.64, 37.22], [-0.4, 5.9, 36.02], [-1.77, 7.12, 34.73], [-0.05, 7.59, 33.41], [-0.39, 5.85, 32.06], [-1.78, 7.06, 30.77], [-0.03, 7.52, 29.64], [-5.92, 2.76, 39.42], [-4.2, 3.22, 37.22], [-4.53, 1.48, 36.02], [-5.9, 2.7, 34.73], [-4.17, 3.17, 33.4], [-4.51, 1.44, 32.06], [-5.88, 2.65, 30.76], [-4.16, 3.11, 29.6], [-4.89, 7.91, 39.42], [-3.17, 0.28, 37.22], [-3.5, 6.64, 36.02], [-4.87, 7.85, 34.73], [-3.15, 0.23, 33.4], [-3.48, 6.59, 32.05], [-4.85, 7.82, 30.77], [-3.13, 0.18, 29.58]], "largest_force_eV_per_A": 0.076}, "run_times": ["structure search with the learned potential PET-MAD and D3 (238 atoms): 550 s on 16 vCPUs (Intel Xeon).", "r²SCAN+rVV10 potentials and edges of a bulk crystal in our DFT code (30 atoms): 7 s on 16 vCPUs (AMD EPYC).", "HSE06 band edges of a bulk crystal in our DFT code (30 atoms): 16 s on 60 vCPUs (AMD EPYC).", "r²SCAN+rVV10 relaxation of a slab in our DFT code, 5 runs (88 to 238 atoms): 60 to 2,231 s each on 16 vCPUs (AMD EPYC).", "r²SCAN+rVV10 single point of a slab in our DFT code, 2 runs (238 atoms): 367 to 443 s each on 60 vCPUs (AMD EPYC, Intel Xeon).", "r²SCAN+rVV10 single point of a slab in our DFT code, 3 runs (88 to 150 atoms): 63 to 161 s each on 16 vCPUs (AMD EPYC)."]}